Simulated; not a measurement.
{"series": "Adsorption of the compounds SiX4 on fluorinated wurtzite ZnO(10-10), with 11.9 F per nm², beyond DFT", "what_changes": "the ligands", "about": "These values are gathered from the members' own records, and the series may have further members that aren't given here. A pair of members is compared in the methods that have both. The methods disagree on it if two put it in opposite orders, each by more than any stated margin, and it's otherwise too close to tell if one is within that margin. Signs are counted likewise. A percentage is null where the mean size is within the margin. Agreement between methods doesn't show that they're right.", "quantities": [{"quantity": "adsorption energy, in eV", "methods_and_checks": ["Plane-wave PAW DFT, with one adsorbate in a periodic slab's cell. A learned potential proposed the poses, r²SCAN+rVV10 relaxed the best, and the other functionals took its lowest structure, which they relaxed again on metals and left as it was elsewhere, so another form may be lower in them. Each value is for the lowest structure found in which the adsorbate stays whole, counted from the clean slab and the free adsorbate, and is negative for binding. A member that reacted in every start, or in effect in its lowest structure, is missing. Reactions weren't searched for and no barrier was calculated, so a member with no remark on a lower product may be only metastable too. Members can also differ in their cell, as each one's coverage shows, and unlike surfaces in their slab's thickness and in how fully they're ended. The methods beyond DFT are single points on r²SCAN+rVV10's structures. The RPA takes the whole slab and PBEsol's orbitals, and rSE adds renormalised single excitations. A CCSD(T)-corrected value is RPA+rSE's on the slab, or failing that r²SCAN+rVV10's, plus CCSD(T)'s difference from it on a capped cluster."], "members": [{"member": "SiH4", "note": "0.7 per nm²; H partly bonded to the surface's Zn at 2.08 Å; counted from a metastable form of the clean slab; in r²SCAN+rVV10 its class is unchecked against measurements; in RPA+rSE its class is unchecked against measurements; a value beyond DFT has a doubt", "RPA+rSE": -0.31, "RPA": -0.15, "r²SCAN+rVV10": -0.37, "rev-vdW-DF2": -0.24, "RPBE-D3": -0.26, "HSE06-D3": -0.34, "ωB97M-V": -0.33}, {"member": "SiCl4", "note": "0.7 per nm²; no bond to the surface; counted from a metastable form of the clean slab; the search also met a lower product of a reaction, at -1.74 eV in r²SCAN+rVV10; in r²SCAN+rVV10 its class is unchecked against measurements; in RPA+rSE its class is unchecked against measurements", "RPA+rSE": -0.48, "RPA": -0.33, "r²SCAN+rVV10": -0.54, "rev-vdW-DF2": -0.37, "RPBE-D3": -0.36, "HSE06-D3": -0.56, "ωB97M-V": -0.53}], "agreement": {"margin": 0.05, "all methods": {"on_each_member's_sign": {"agree": 2, "disagree": 0}, "on_each_pair's_order": {"agree": 1, "disagree": 0}}, "RPA against RPA+rSE": {"on_each_member's_sign": {"agree": 2, "disagree": 0}, "on_each_pair's_order": {"agree": 1, "disagree": 0}, "mean_difference": 0.155, "mean_absolute_difference_as_percent_of_the_mean_size": 39.2, "mean_absolute_difference_in_changes_between_members_as_percent_of_their_mean_size": 5.9}, "r²SCAN+rVV10 against RPA+rSE": {"on_each_member's_sign": {"agree": 2, "disagree": 0}, "on_each_pair's_order": {"agree": 1, "disagree": 0}, "mean_difference": -0.06, "mean_absolute_difference_as_percent_of_the_mean_size": 15.2, "mean_absolute_difference_in_changes_between_members_as_percent_of_their_mean_size": 0.0}, "rev-vdW-DF2 against RPA+rSE": {"on_each_member's_sign": {"agree": 2, "disagree": 0}, "on_each_pair's_order": {"agree": 1, "disagree": 0}, "mean_difference": 0.09, "mean_absolute_difference_as_percent_of_the_mean_size": 22.8, "mean_absolute_difference_in_changes_between_members_as_percent_of_their_mean_size": 23.5}, "RPBE-D3 against RPA+rSE": {"on_each_member's_sign": {"agree": 2, "disagree": 0}, "on_each_pair's_order": {"agree": 1, "disagree": 0}, "mean_difference": 0.085, "mean_absolute_difference_as_percent_of_the_mean_size": 21.5, "mean_absolute_difference_in_changes_between_members_as_percent_of_their_mean_size": 41.2}, "HSE06-D3 against RPA+rSE": {"on_each_member's_sign": {"agree": 2, "disagree": 0}, "on_each_pair's_order": {"agree": 1, "disagree": 0}, "mean_difference": -0.055, "mean_absolute_difference_as_percent_of_the_mean_size": 13.9, "mean_absolute_difference_in_changes_between_members_as_percent_of_their_mean_size": 29.4}, "ωB97M-V against RPA+rSE": {"on_each_member's_sign": {"agree": 2, "disagree": 0}, "on_each_pair's_order": {"agree": 1, "disagree": 0}, "mean_difference": -0.035, "mean_absolute_difference_as_percent_of_the_mean_size": 8.9, "mean_absolute_difference_in_changes_between_members_as_percent_of_their_mean_size": 17.6}}}]}